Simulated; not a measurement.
{"material": "P4₂/mnm MoO₂(100) on Pnma CaZrO₃(001)", "family": "metals on semiconductors and insulators", "design": {"substrate": "CaZrO3", "film": "MoO2 P4_2/mnm", "fit": 1}, "method": "One abrupt interface between two stoichiometric slabs in vacuum, at 0 K, with the film strained to the substrate. Indices are on the axes of each space group's standard setting. Each crystal was relaxed beforehand in r²SCAN+rVV10 in VASP. The learned potential PET-MAD ranked its faces and endings, and with D3 chose the arrangement, and but for magnetic metals and some other magnets set the film's thinning and inner displacements and each slab's far face, which DFT holds as they are. r²SCAN+rVV10 in our DFT code (PAW, 480 eV, dipole correction) relaxed up to 6 Å on each side of the interface, and the same atoms of each slab alone, for up to three pairs of endings. The values are those of the pair with the highest work of separation less the cost of its two cuts, which is the potential's less what the bare slabs gain in DFT. Band edges are those of the unstrained bulk crystals in HSE06, plus any spin–orbit shift from r²SCAN in VASP, lined up by the atoms' potentials in each slab's middle, and followed to the interface along any field there.", "check_against_measurements": {"summary": "The barriers were compared with published measurements on 249 pairs, whatever face was measured and with a pair's two barriers related by its measured gap, and were 0.45 eV off for electrons and 0.53 for holes (root mean square), with the largest misses on wide gaps. Their differences between two substrates under one metal beat predicting none, though for electrons only narrowly without the gaps of over 5 eV, but those between two metals on one substrate didn't: they were 0.44 eV off against 0.38, though 70% of those measured at 0.2 eV or more had the right sign. The works were compared with those of 62 pairs, mostly from liquid drops on ceramics or glass and then raised by 28% (the median by which the solid metals' calculated surface energies exceed their liquids' measured surface tensions), and were 0.76 J/m² too high on average, most of all on nitrides, SiC and diamond, and their differences were worse than predicting none (1.04 against 0.54 J/m²). The dipole is unchecked. Where two metals' barriers were calculated to differ by 0.65 eV or more, the measured difference was typically a third of that, so a ranking of metals is the calculation's, and may not hold in real contacts. The 25 electron barriers that were calculated at 0.6 eV or less, with 1.5 eV or more for holes, were 0.5 eV too low on average. About a fifth of the library was added after this comparison: most of its magnets, ordered alloys and semimetals, every crystal of over 24 atoms, and those with Pr, Nd or a noble gas. Eleven electron barriers with those metals, seven of them Cr's, were then 0.77 eV off, or 0.43 without Cr on BN, which was 2.2 eV too low. Three more were stopped unfinished.", "properties": {"electron barrier": {"bar": "missed, with an error in a change of substrate of 0.63 eV, against a bar of 0.40 and 1.31 for predicting no change", "least_change_taken_as_resolved": "0.65 eV"}, "hole barrier": {"bar": "missed, with an error in a change of substrate of 0.80 eV, against a bar of 0.40 and 1.71 for predicting no change", "least_change_taken_as_resolved": "0.8 eV"}}, "failed": {"a barrier's change between two metals on one substrate": "an error of 0.44 eV, against a bar of 0.40 and 0.38 for predicting no change", "work of separation": "an error in a change of 1.04 J/m², against a bar of 0.45 and 0.54 for predicting no change"}}, "known_limit": "Against measurements of liquid metals on crystals with a gap, this method's works of separation did worse than predicting no change. They are those of ideal, clean faces, and can be many times the measured ones, above all on diamond, SiC and nitrides.", "warnings": ["MoO₂ is taken to have no magnetic order, and so has no spin here, whether or not r²SCAN would give it a moment.", "Nothing tests how far the two crystals would react in time, or whether this interface could be grown. Other faces, endings or oxygen contents can give very different values."], "caution": "Some of these results are doubtful; see the notes after them.", "substrate": {"formula": "CaZrO3", "space_group": "Pnma", "lattice_lengths_A": [5.766, 7.999, 5.572], "face": "(001)", "cells_in_the_ending": 1, "outer_planes_before_relaxing": "O₂, O at 0.5 Å, Ca₂Zr₂ at 1.1 Å, O at 1.7 Å", "on_the_relaxed_bare_face": "each element's outermost atom lies at a depth of 0.0 Å for O, 0.5 Å for Ca and 0.8 Å for Zr", "hse06_gap_eV": 5.63, "r2scan_rvv10_gap_without_spin_orbit_coupling_eV": 4.57, "spin_orbit_coupling_included": true, "bare_ionisation_energy_eV": 7.07, "bare_electron_affinity_eV": 1.44}, "film": {"formula": "MoO2", "space_group": "P4_2/mnm", "lattice_lengths_A": [4.912, 4.912, 2.706], "face": "(100)", "cells_in_the_ending": 1, "outer_planes_before_relaxing": "O, Mo at 1.1 Å, O at 2.1 Å, O at 2.5 Å", "on_the_relaxed_bare_face": "each element's outermost atom lies at a depth of 0.0 Å for O and 1.4 Å for Mo", "note": "The lattice lengths are the unstrained crystal's, and the bare levels the strained film's.", "bare_work_function_eV": 6.03}, "fit": "7 cells of MoO₂(100) on 2 of CaZrO₃(001), with [013] along [110], in 92.2 Å² and 245 atoms; the film is strained by +4.1% and −4.8% in the plane and +0.1% along its normal", "values": {"electron_barrier_eV": 2.59, "hole_barrier_eV": 3.04, "work_of_separation_J_per_m2": 1.24, "shortest_distance_across_A": 1.81, "interface_dipole_eV": 2.0}, "standard_errors": {}, "definitions": {"electron_barrier_eV": "The substrate's conduction edge less the Fermi level.", "hole_barrier_eV": "The Fermi level less the substrate's valence edge.", "work_of_separation_J_per_m2": "The energy to part the interface into two relaxed slabs, with the film still strained.", "shortest_distance_across_A": "The shortest distance between an atom of the substrate and one of the film.", "interface_dipole_eV": "How far joining raises the film's levels against the substrate's, from where a common vacuum level puts them."}, "search": ["the learned potential PET-MAD, with D3's dispersion, relaxed 32 placings, and has a work of separation of 1.08 J/m² for this one", "CaZrO₃ ends, before relaxing and in one cell of its face, in O₂, O at 0.5 Å, Ca₂Zr₂ at 1.1 Å, O at 1.7 Å", "MoO₂ ends, before relaxing and in one cell of its face, in O, Mo at 1.1 Å, O at 2.1 Å, O at 2.5 Å"], "other_endings": [], "bonding": "shortest distance across 1.81 Å (Mo–O, the film's atom first); contacts within 1.17 times their covalent radii and 0.7 Å of both atoms' shortest: Mo–O 2.2 per nm² at 1.81–1.84 Å, O–Zr 3.3 per nm² at 2.26–2.46 Å, O–Ca 5.4 per nm² at 2.32–2.82 Å", "structure": {"cell_A": [[5.766, 7.999, 0.0], [-5.766, 7.999, 0.0], [0.0, 0.0, 46.08]], "symbols": "O O O Ca Zr Zr Ca O O O O O O Ca Zr Zr Ca O O O O O O Ca Zr Zr Ca O O O O O O Ca Zr Zr Ca O O O O O O Ca Zr Zr Ca O O O O O O Ca Zr Zr Ca O O O O O O Ca Zr Zr Ca O O O O O O Ca Zr Zr Ca O O O O O O Ca Zr Zr Ca O O O O O O Ca Zr Zr Ca O O O O O O Ca Zr Zr Ca O O O O O O Ca Zr Zr Ca O O O O O O Ca Zr Zr Ca O O O O O O Ca Zr Zr Ca O O O O Mo O O Mo O O Mo O O Mo O O Mo O O Mo O O Mo O O Mo O O Mo O O Mo O O Mo O O Mo O O Mo O O Mo O O Mo O O Mo O O Mo O O Mo O O Mo O O Mo O O Mo O O Mo O O Mo O O Mo O O Mo O O Mo O O Mo O O Mo O O Mo O O Mo O O Mo O O Mo O O Mo O O Mo O O Mo O", "substrate_atoms": 140, "positions_from_the_learned_potential_A": [[2.03, 3.94, 7.06], [-3.74, 8.07, 7.06], [-0.22, 6.0, 7.25], [-2.65, 10.0, 7.78], [-5.49, 7.93, 7.88], [0.28, 4.07, 7.88], [3.17, 6.0, 7.57], [-0.27, 10.0, 7.85], [-1.67, 12.36, 8.99], [4.09, 7.63, 8.99], [1.03, 4.34, 9.69], [1.03, 7.65, 9.69], [-3.17, 10.0, 10.01], [-0.32, 14.0, 10.6], [-2.84, 8.0, 10.62], [-2.84, 12.0, 10.62], [0.32, 2.0, 10.78], [3.12, 6.0, 11.23], [-1.18, 11.51, 11.77], [-1.18, 8.48, 11.77], [1.73, 3.55, 12.34], [-4.03, 8.45, 12.34], [0.24, 6.0, 12.84], [-2.58, 10.0, 13.36], [0.0, 0.0, 13.43], [0.0, 4.0, 13.43], [2.58, 6.0, 13.51], [-0.24, 10.0, 14.03], [-1.73, 12.45, 14.53], [4.03, 7.54, 14.53], [1.15, 4.45, 15.12], [1.15, 7.54, 15.12], [-3.12, 10.0, 15.62], [-0.3, 14.0, 16.15], [-2.88, 8.0, 16.22], [2.88, 4.0, 16.22], [0.3, 2.0, 16.3], [3.12, 6.0, 16.82], [-1.15, 11.54, 17.32], [-1.15, 8.45, 17.32], [1.73, 3.55, 17.91], [-4.03, 8.45, 17.91], [0.24, 6.0, 18.41], [-2.58, 10.0, 18.93], [0.0, 0.0, 19.01], [0.0, 4.0, 19.01], [2.58, 6.0, 19.08], [-0.24, 10.0, 19.6], [-1.73, 12.45, 20.1], [4.03, 7.54, 20.1], [1.2, 4.45, 20.68], [1.19, 7.57, 20.68], [-3.11, 9.99, 21.41], [-0.29, 14.0, 21.7], [-2.86, 7.94, 21.87], [2.89, 4.04, 21.85], [0.28, 1.94, 21.87], [3.06, 6.06, 22.41], [-0.93, 11.84, 22.54], [-0.94, 8.08, 22.71], [2.05, 3.87, 23.74], [-3.7, 8.1, 23.77], [0.19, 6.05, 24.14], [-3.17, 10.0, 24.85], [5.59, 7.89, 24.56], [-0.13, 4.0, 24.5], [2.57, 6.09, 24.75], [-0.8, 10.03, 24.48], [0.16, 12.09, 26.37], [3.84, 7.88, 25.23], [2.03, 11.93, 7.06], [2.03, 8.07, 7.06], [-0.22, 14.0, 7.25], [3.12, 10.0, 7.78], [0.28, 7.93, 7.88], [0.28, 12.07, 7.88], [-2.59, 6.0, 7.57], [-0.27, 2.0, 7.85], [-1.67, 4.37, 8.99], [-1.67, 7.63, 8.99], [1.03, 12.34, 9.69], [-4.74, 7.65, 9.69], [2.6, 10.0, 10.01], [-0.32, 6.0, 10.6], [2.92, 8.0, 10.62], [-2.84, 4.0, 10.62], [0.32, 10.0, 10.78], [-2.64, 6.0, 11.23], [-1.18, 3.51, 11.77], [4.59, 8.48, 11.77], [1.73, 11.54, 12.34], [1.73, 8.45, 12.34], [0.24, 14.0, 12.84], [3.18, 10.0, 13.36], [0.0, 8.0, 13.43], [-0.0, 12.0, 13.43], [-3.18, 6.0, 13.51], [-0.24, 2.0, 14.03], [-1.73, 4.45, 14.53], [-1.73, 7.54, 14.53], [1.15, 12.45, 15.12], [-4.61, 7.54, 15.12], [2.64, 10.0, 15.62], [-0.3, 6.0, 16.15], [2.88, 8.0, 16.22], [-2.88, 4.0, 16.22], [0.3, 10.0, 16.3], [-2.64, 6.0, 16.82], [-1.15, 3.55, 17.32], [4.61, 8.45, 17.32], [1.73, 11.54, 17.91], [1.73, 8.45, 17.91], [0.24, 14.0, 18.41], [3.18, 10.0, 18.93], [0.0, 8.0, 19.01], [-0.0, 12.0, 19.01], [-3.18, 6.0, 19.08], [-0.24, 2.0, 19.6], [-1.73, 4.45, 20.1], [-1.73, 7.54, 20.1], [1.23, 12.46, 20.64], [-4.57, 7.57, 20.69], [2.66, 9.98, 21.21], [-0.26, 5.99, 21.76], [2.92, 7.99, 21.81], [-2.84, 3.98, 21.75], [0.26, 9.9, 21.81], [-2.67, 5.92, 22.36], [-0.93, 3.71, 22.66], [4.83, 8.18, 22.66], [1.78, 11.48, 23.54], [1.67, 8.56, 23.54], [0.23, 13.9, 24.04], [3.08, 10.02, 24.89], [-0.0, 8.1, 24.51], [0.02, 11.86, 24.31], [-3.17, 5.93, 24.57], [0.2, 1.92, 24.47], [-1.85, 4.27, 25.26], [1.25, 7.31, 26.27], [-1.9, 12.38, 39.02], [2.56, 3.96, 37.69], [-0.78, 9.01, 36.81], [-2.78, 10.67, 36.42], [-1.14, 10.29, 35.26], [-1.96, 8.73, 34.24], [-1.57, 11.59, 33.93], [2.56, 3.98, 32.83], [-0.71, 8.98, 31.75], [-2.8, 10.67, 31.4], [-1.08, 10.31, 30.32], [-1.95, 8.74, 29.29], [-1.57, 11.61, 28.74], [2.44, 4.05, 28.02], [-0.89, 8.62, 26.54], [-0.25, 7.81, 39.02], [-1.56, 7.39, 37.69], [0.87, 4.44, 36.81], [-1.14, 6.1, 36.42], [0.51, 5.72, 35.26], [-0.31, 4.16, 34.24], [0.07, 7.02, 33.93], [-1.56, 7.41, 32.83], [0.9, 4.36, 31.79], [-1.17, 6.15, 31.48], [0.39, 5.61, 30.43], [-0.33, 4.08, 29.29], [0.09, 6.91, 28.92], [-1.5, 7.5, 28.0], [1.24, 3.52, 26.52], [1.4, 3.24, 39.02], [0.09, 2.82, 37.69], [-3.25, 7.87, 36.81], [0.51, 1.53, 36.42], [-3.61, 9.14, 35.26], [-4.43, 7.59, 34.24], [1.72, 2.45, 33.93], [0.09, 2.84, 32.83], [-3.22, 7.8, 31.76], [0.51, 1.5, 31.4], [-3.59, 9.12, 30.45], [-4.46, 7.57, 29.36], [-3.94, 10.31, 28.84], [0.12, 2.77, 28.02], [-2.92, 7.03, 26.69], [0.57, 13.53, 39.02], [-0.74, 13.1, 37.69], [1.7, 10.15, 36.81], [-0.31, 11.81, 36.42], [1.33, 11.43, 35.26], [0.51, 9.88, 34.24], [0.9, 12.73, 33.93], [-0.74, 13.12, 32.83], [1.71, 10.07, 31.75], [-0.35, 11.84, 31.42], [1.18, 11.29, 30.37], [0.48, 9.8, 29.17], [0.94, 12.71, 28.93], [-0.54, 13.15, 27.69], [1.95, 9.81, 26.88], [2.22, 8.96, 39.02], [0.91, 8.53, 37.69], [3.34, 5.58, 36.81], [1.33, 7.24, 36.42], [2.98, 6.86, 35.26], [2.16, 5.3, 34.24], [2.55, 8.16, 33.93], [0.91, 8.55, 32.83], [3.39, 5.54, 31.74], [1.34, 7.19, 31.36], [3.08, 6.9, 30.36], [2.07, 5.32, 29.3], [2.57, 8.18, 28.81], [0.82, 8.32, 27.71], [3.43, 5.06, 26.71], [-2.72, 6.67, 39.02], [-4.03, 6.24, 37.69], [-1.6, 3.3, 36.81], [2.16, 12.95, 36.42], [-1.97, 4.57, 35.26], [2.98, 11.02, 34.24], [-2.4, 5.88, 33.93], [-4.03, 6.26, 32.83], [-1.54, 3.27, 31.77], [2.15, 12.91, 31.37], [-1.88, 4.65, 30.41], [2.97, 11.15, 29.36], [-2.35, 5.86, 28.86], [-4.15, 6.32, 28.03], [-1.17, 2.23, 26.7], [-1.07, 2.1, 39.02], [3.38, 9.67, 37.69], [0.05, 14.73, 36.81], [3.81, 8.38, 36.42], [5.45, 8.0, 35.26], [4.63, 6.45, 34.24], [-0.75, 1.3, 33.93], [3.38, 9.69, 32.83], [0.08, 14.64, 31.79], [3.75, 8.4, 31.45], [5.34, 7.85, 30.4], [-1.15, 14.38, 29.21], [-0.71, 1.2, 28.96], [3.4, 9.85, 28.13], [0.24, 14.78, 26.74]], "relaxed_positions_A": [[2.03, 3.94, 7.06], [-3.74, 8.07, 7.06], [-0.22, 6.0, 7.25], [-2.65, 10.0, 7.78], [-5.49, 7.93, 7.88], [0.28, 4.07, 7.88], [3.17, 6.0, 7.57], [-0.27, 10.0, 7.85], [-1.67, 12.36, 8.99], [4.09, 7.63, 8.99], [1.03, 4.34, 9.69], [1.03, 7.65, 9.69], [-3.17, 10.0, 10.01], [-0.32, 14.0, 10.6], [-2.84, 8.0, 10.62], [-2.84, 12.0, 10.62], [0.32, 2.0, 10.78], [3.12, 6.0, 11.23], [-1.18, 11.51, 11.77], [-1.18, 8.48, 11.77], [1.73, 3.55, 12.34], [-4.03, 8.45, 12.34], [0.24, 6.0, 12.84], [-2.58, 10.0, 13.36], [0.0, 0.0, 13.43], [0.0, 4.0, 13.43], [2.58, 6.0, 13.51], [-0.24, 10.0, 14.03], [-1.73, 12.45, 14.53], [4.03, 7.54, 14.53], [1.15, 4.45, 15.12], [1.15, 7.54, 15.12], [-3.12, 10.0, 15.62], [-0.3, 14.0, 16.15], [-2.88, 8.0, 16.22], [2.88, 4.0, 16.22], [0.3, 2.0, 16.3], [3.12, 6.0, 16.82], [-1.15, 11.54, 17.32], [-1.15, 8.45, 17.32], [1.73, 3.55, 17.91], [-4.03, 8.45, 17.91], [0.24, 6.0, 18.41], [-2.58, 10.0, 18.93], [0.0, 0.0, 19.01], [0.0, 4.0, 19.01], [2.58, 6.0, 19.08], [-0.24, 10.0, 19.6], [-1.73, 12.45, 20.1], [4.03, 7.54, 20.1], [1.19, 4.43, 20.69], [1.19, 7.57, 20.69], [-3.1, 9.99, 21.44], [-0.3, 14.02, 21.7], [-2.86, 7.94, 21.87], [2.9, 4.05, 21.86], [0.29, 1.92, 21.86], [3.06, 6.06, 22.41], [-0.92, 11.86, 22.55], [-0.95, 8.09, 22.71], [2.07, 3.87, 23.76], [-3.7, 8.07, 23.77], [0.18, 6.04, 24.08], [-3.13, 9.97, 24.83], [5.6, 7.9, 24.6], [-0.08, 4.01, 24.52], [2.55, 6.12, 24.73], [-0.75, 10.04, 24.47], [0.22, 12.18, 26.39], [3.82, 7.89, 25.26], [2.03, 11.93, 7.06], [2.03, 8.07, 7.06], [-0.22, 14.0, 7.25], [3.12, 10.0, 7.78], [0.28, 7.93, 7.88], [0.28, 12.07, 7.88], [-2.59, 6.0, 7.57], [-0.27, 2.0, 7.85], [-1.67, 4.37, 8.99], [-1.67, 7.63, 8.99], [1.03, 12.34, 9.69], [-4.74, 7.65, 9.69], [2.6, 10.0, 10.01], [-0.32, 6.0, 10.6], [2.92, 8.0, 10.62], [-2.84, 4.0, 10.62], [0.32, 10.0, 10.78], [-2.64, 6.0, 11.23], [-1.18, 3.51, 11.77], [4.59, 8.48, 11.77], [1.73, 11.54, 12.34], [1.73, 8.45, 12.34], [0.24, 14.0, 12.84], [3.18, 10.0, 13.36], [0.0, 8.0, 13.43], [0.0, 12.0, 13.43], [-3.18, 6.0, 13.51], [-0.24, 2.0, 14.03], [-1.73, 4.45, 14.53], [-1.73, 7.54, 14.53], [1.15, 12.45, 15.12], [-4.61, 7.54, 15.12], [2.64, 10.0, 15.62], [-0.3, 6.0, 16.15], [2.88, 8.0, 16.22], [-2.88, 4.0, 16.22], [0.3, 10.0, 16.3], [-2.64, 6.0, 16.82], [-1.15, 3.55, 17.32], [4.61, 8.45, 17.32], [1.73, 11.54, 17.91], [1.73, 8.45, 17.91], [0.24, 14.0, 18.41], [3.18, 10.0, 18.93], [0.0, 8.0, 19.01], [0.0, 12.0, 19.01], [-3.18, 6.0, 19.08], [-0.24, 2.0, 19.6], [-1.73, 4.45, 20.1], [-1.73, 7.54, 20.1], [1.22, 12.47, 20.65], [-4.58, 7.59, 20.71], [2.65, 9.99, 21.21], [-0.27, 6.0, 21.75], [2.92, 8.0, 21.8], [-2.84, 3.97, 21.74], [0.24, 9.9, 21.82], [-2.65, 5.92, 22.34], [-0.97, 3.64, 22.72], [4.81, 8.22, 22.71], [1.81, 11.54, 23.57], [1.69, 8.56, 23.54], [0.22, 13.92, 24.06], [3.11, 10.04, 24.82], [0.01, 8.1, 24.51], [0.02, 11.88, 24.31], [-3.15, 5.88, 24.54], [0.25, 1.91, 24.57], [-1.79, 4.29, 25.35], [1.16, 7.25, 26.24], [-1.96, 12.39, 39.0], [2.5, 3.97, 37.66], [-0.84, 9.02, 36.79], [-2.85, 10.68, 36.4], [-1.2, 10.3, 35.23], [-2.02, 8.74, 34.21], [-1.63, 11.6, 33.9], [2.5, 3.99, 32.8], [-0.78, 8.99, 31.72], [-2.86, 10.71, 31.37], [-1.15, 10.27, 30.28], [-2.0, 8.7, 29.24], [-1.63, 11.57, 28.68], [2.36, 4.07, 28.02], [-0.99, 8.59, 26.47], [-0.31, 7.82, 39.0], [-1.62, 7.4, 37.66], [0.81, 4.45, 36.79], [-1.2, 6.11, 36.4], [0.44, 5.73, 35.23], [-0.37, 4.17, 34.21], [0.01, 7.03, 33.9], [-1.62, 7.42, 32.8], [0.83, 4.38, 31.76], [-1.24, 6.15, 31.44], [0.3, 5.6, 30.39], [-0.39, 4.06, 29.24], [0.02, 6.89, 28.91], [-1.53, 7.46, 27.93], [1.12, 3.63, 26.53], [1.33, 3.25, 39.0], [0.02, 2.83, 37.66], [-3.31, 7.88, 36.79], [0.45, 1.54, 36.4], [-3.67, 9.15, 35.23], [-4.49, 7.6, 34.21], [1.66, 2.46, 33.9], [0.02, 2.85, 32.8], [-3.27, 7.85, 31.74], [0.46, 1.53, 31.35], [-3.62, 9.14, 30.4], [-4.48, 7.6, 29.33], [-3.98, 10.31, 28.72], [0.03, 2.75, 27.99], [-3.06, 6.94, 26.66], [0.51, 13.54, 39.0], [-0.8, 13.11, 37.66], [1.63, 10.16, 36.79], [-0.38, 11.82, 36.4], [1.27, 11.44, 35.23], [0.45, 9.89, 34.21], [0.84, 12.74, 33.9], [-0.8, 13.13, 32.8], [1.65, 10.09, 31.72], [-0.41, 11.85, 31.4], [1.12, 11.29, 30.34], [0.42, 9.77, 29.15], [0.89, 12.72, 28.88], [-0.66, 13.11, 27.68], [1.85, 9.83, 26.82], [2.16, 8.97, 39.0], [0.85, 8.54, 37.66], [3.28, 5.59, 36.79], [1.27, 7.25, 36.4], [2.91, 6.87, 35.23], [2.1, 5.31, 34.21], [2.48, 8.17, 33.9], [0.85, 8.56, 32.8], [3.33, 5.57, 31.72], [1.29, 7.22, 31.34], [3.02, 6.9, 30.33], [2.05, 5.34, 29.27], [2.54, 8.14, 28.74], [0.74, 8.32, 27.69], [3.38, 4.95, 26.62], [-2.78, 6.68, 39.0], [-4.09, 6.25, 37.66], [-1.66, 3.31, 36.79], [2.1, 12.96, 36.4], [-2.03, 4.58, 35.23], [2.92, 11.03, 34.21], [-2.46, 5.89, 33.9], [-4.09, 6.27, 32.8], [-1.61, 3.28, 31.75], [2.08, 12.93, 31.34], [-1.95, 4.66, 30.36], [2.9, 11.1, 29.32], [-2.43, 5.87, 28.84], [-4.25, 6.34, 28.03], [-1.28, 2.16, 26.69], [-1.14, 2.11, 39.0], [3.32, 9.68, 37.66], [-0.01, 14.74, 36.79], [3.74, 8.39, 36.4], [5.39, 8.01, 35.23], [4.57, 6.46, 34.21], [-0.81, 1.31, 33.9], [3.32, 9.7, 32.8], [0.02, 14.66, 31.76], [3.71, 8.42, 31.41], [5.25, 7.85, 30.35], [-1.19, 14.34, 29.18], [-0.79, 1.18, 28.91], [3.28, 9.81, 28.07], [0.09, 14.81, 26.8]], "largest_force_eV_per_A": 0.059}, "notes_on_the_results": {"warnings": ["The joined cell has rearranged, moving an atom of O in CaZrO₃ by 3.0 Å, and another search could end elsewhere.", "The crystals have begun to react or mix, and the values include that. These atoms have lost at least half of their shortest bonds to their own crystal, and are bonded to the other: 1 O of CaZrO₃ (from Ca to Mo)."]}, "run_times": ["structure search with the learned potential PET-MAD and D3 (245 atoms): 1,056 s on 16 vCPUs (AMD EPYC).", "r²SCAN+rVV10 potentials and edges of a bulk crystal in our DFT code (20 atoms): 6 s on 16 vCPUs (AMD EPYC).", "HSE06 band edges of a bulk crystal in our DFT code (20 atoms): 22 s on 60 vCPUs (AMD EPYC).", "r²SCAN+rVV10 relaxation of a slab in our DFT code, 3 runs (105 to 245 atoms): 216 to 2,528 s each on 16 vCPUs (Intel Xeon).", "r²SCAN+rVV10 single point of a slab in our DFT code (245 atoms): 418 s on 60 vCPUs (Intel Xeon).", "r²SCAN+rVV10 single point of a slab in our DFT code, 2 runs (105 to 140 atoms): 154 to 337 s each on 16 vCPUs (Intel Xeon)."]}